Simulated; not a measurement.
{"material": "Fd-3m HfMo₂(100) on I4/mmm Ca₄Sb₂O(001)", "family": "metals on semiconductors and insulators", "design": {"substrate": "Ca4Sb2O", "film": "HfMo2", "fit": 1}, "method": "One abrupt interface between two stoichiometric slabs in vacuum, at 0 K, with the film strained to the substrate. Indices are on the axes of each space group's standard setting. Each crystal was relaxed beforehand in r²SCAN+rVV10 in VASP. The learned potential PET-MAD ranked its faces and endings, and with D3 chose the arrangement, and but for magnetic metals and some other magnets set the film's thinning and inner displacements and each slab's far face, which DFT holds as they are. r²SCAN+rVV10 in our DFT code (PAW, 480 eV, dipole correction) relaxed up to 6 Å on each side of the interface, and the same atoms of each slab alone, for up to three pairs of endings. The values are those of the pair with the highest work of separation less the cost of its two cuts, which is the potential's less what the bare slabs gain in DFT. Band edges are those of the unstrained bulk crystals in HSE06, plus any spin–orbit shift from r²SCAN in VASP, lined up by the atoms' potentials in each slab's middle, and followed to the interface along any field there.", "check_against_measurements": {"summary": "The barriers were compared with published measurements on 249 pairs, whatever face was measured and with a pair's two barriers related by its measured gap, and were 0.45 eV off for electrons and 0.53 for holes (root mean square), with the largest misses on wide gaps. Their differences between two substrates under one metal beat predicting none, though for electrons only narrowly without the gaps of over 5 eV, but those between two metals on one substrate didn't: they were 0.44 eV off against 0.38, though 70% of those measured at 0.2 eV or more had the right sign. The works were compared with those of 62 pairs, mostly from liquid drops on ceramics or glass and then raised by 28% (the median by which the solid metals' calculated surface energies exceed their liquids' measured surface tensions), and were 0.76 J/m² too high on average, most of all on nitrides, SiC and diamond, and their differences were worse than predicting none (1.04 against 0.54 J/m²). The dipole is unchecked. Where two metals' barriers were calculated to differ by 0.65 eV or more, the measured difference was typically a third of that, so a ranking of metals is the calculation's, and may not hold in real contacts. The 25 electron barriers that were calculated at 0.6 eV or less, with 1.5 eV or more for holes, were 0.5 eV too low on average. About a fifth of the library was added after this comparison: most of its magnets, ordered alloys and semimetals, every crystal of over 24 atoms, and those with Pr, Nd or a noble gas. Eleven electron barriers with those metals, seven of them Cr's, were then 0.77 eV off, or 0.43 without Cr on BN, which was 2.2 eV too low. Three more were stopped unfinished.", "properties": {"electron barrier": {"bar": "missed, with an error in a change of substrate of 0.63 eV, against a bar of 0.40 and 1.31 for predicting no change", "least_change_taken_as_resolved": "0.65 eV"}, "hole barrier": {"bar": "missed, with an error in a change of substrate of 0.80 eV, against a bar of 0.40 and 1.71 for predicting no change", "least_change_taken_as_resolved": "0.8 eV"}}, "failed": {"a barrier's change between two metals on one substrate": "an error of 0.44 eV, against a bar of 0.40 and 0.38 for predicting no change", "work of separation": "an error in a change of 1.04 J/m², against a bar of 0.45 and 0.54 for predicting no change"}}, "known_limit": "Against measurements of liquid metals on crystals with a gap, this method's works of separation did worse than predicting no change. They are those of ideal, clean faces, and can be many times the measured ones, above all on diamond, SiC and nitrides. Our DFT code often warns that a k-mesh, which is shifted off Γ, lacks the crystal's symmetry. For 107 bulk crystals with that warning, the HSE06 gaps were within 0.1 eV of VASP's. Its effect on the slabs is untested.", "warnings": ["Nothing tests how far the two crystals would react in time, or whether this interface could be grown. Other faces, endings or oxygen contents can give very different values."], "caution": "Some of these results are doubtful; see the notes after them.", "substrate": {"formula": "Ca4Sb2O", "space_group": "I4/mmm", "lattice_lengths_A": [4.679, 4.679, 16.253], "face": "(001)", "cells_in_the_ending": 1, "outer_planes_before_relaxing": "Ca, Sb at 0.4 Å, Ca₂O at 2.7 Å", "on_the_relaxed_bare_face": "each element's outermost atom lies at a depth of 0.0 Å for Ca, 0.2 Å for Sb and 2.5 Å for O", "hse06_gap_eV": 1.36, "r2scan_rvv10_gap_without_spin_orbit_coupling_eV": 1.24, "spin_orbit_coupling_included": true, "bare_ionisation_energy_eV": 4.02, "bare_electron_affinity_eV": 2.66}, "film": {"formula": "HfMo2", "space_group": "Fd-3m", "lattice_lengths_A": [7.535, 7.535, 7.535], "face": "(100)", "cells_in_the_ending": 1, "outer_planes_before_relaxing": "Mo₂, Hf at 0.9 Å, Mo₂ at 1.9 Å, Hf at 2.8 Å", "on_the_relaxed_bare_face": "each element's outermost atom lies at a depth of 0.0 Å for Mo and 0.9 Å for Hf", "note": "The lattice lengths are the unstrained crystal's, and the bare levels the strained film's.", "bare_work_function_eV": 3.74}, "fit": "4 cells of HfMo₂(100) on 5 of Ca₄Sb₂O(001), with [01-1] along [2-10], in 109.5 Å² and 189 atoms; the film is strained by −1.8% and −1.8% in the plane and +2.0% along its normal", "values": {"electron_barrier_eV": 0.45, "hole_barrier_eV": 0.92, "work_of_separation_J_per_m2": 1.61, "shortest_distance_across_A": 2.85, "interface_dipole_eV": 0.64}, "standard_errors": {}, "definitions": {"electron_barrier_eV": "The substrate's conduction edge less the Fermi level.", "hole_barrier_eV": "The Fermi level less the substrate's valence edge.", "work_of_separation_J_per_m2": "The energy to part the interface into two relaxed slabs, with the film still strained.", "shortest_distance_across_A": "The shortest distance between an atom of the substrate and one of the film.", "interface_dipole_eV": "How far joining raises the film's levels against the substrate's, from where a common vacuum level puts them."}, "search": ["the learned potential PET-MAD, with D3's dispersion, relaxed 30 placings of 3 pairs of endings, and has a work of separation of 1.71 J/m² for this one", "Ca₄Sb₂O ends, before relaxing and in one cell of its face, in Ca, Sb at 0.4 Å, Ca₂O at 2.7 Å", "HfMo₂ ends, before relaxing and in one cell of its face, in Mo₂, Hf at 0.9 Å, Mo₂ at 1.9 Å, Hf at 2.8 Å"], "other_endings": ["in the same DFT with HfMo₂ ending in Hf, Mo₂ at 0.9 Å, Hf at 1.9 Å, Mo₂ at 2.8 Å, which ranks 0.08 J/m² behind: electron barrier 0.27 eV, hole barrier 1.09 eV, dipole +0.88 eV and work of separation 1.51 J/m², with a bare work function of 3.81 eV for HfMo₂ and Hf–Sb nearest across (its joined cell's furthest atom, of Ca, moved 0.90 Å)", "in the same DFT with HfMo₂ ending in Mo, Hf at 0.9 Å, Mo₂ at 1.9 Å, Hf at 2.8 Å (the cut goes through a plane of Mo₂, and leaves it partly filled, with Mo), which ranks 0.25 J/m² behind: electron barrier 0.51 eV, hole barrier 0.86 eV, dipole +0.56 eV and work of separation 1.65 J/m², with a bare work function of 3.72 eV for HfMo₂ and Mo–Sb nearest across (its joined cell's furthest atom, of Mo, moved 2.14 Å; less sure, for a rearranged joined cell and a rearranged bare slab)"], "bonding": "shortest distance across 2.85 Å (Mo–Sb, the film's atom first); contacts within 1.17 times their covalent radii and 0.7 Å of both atoms' shortest: Mo–Sb 7.3 per nm² at 2.85–3.24 Å, Mo–Ca 12.8 per nm² at 2.86–3.81 Å, Hf–Ca 2.7 per nm² at 3.23–3.40 Å, Hf–Sb 0.9 per nm² at 3.44 Å", "structure": {"cell_A": [[4.679, 9.358, 0.0], [-9.358, 4.679, 0.0], [0.0, 0.0, 50.4]], "symbols": "Ca Sb Ca Ca O Sb Ca Ca Sb Ca Ca O Sb Ca Ca Sb Ca Ca O Sb Ca Ca Sb Ca Ca O Sb Ca Ca Sb Ca Ca O Sb Ca Ca Sb Ca Ca O Sb Ca Ca Sb Ca Ca O Sb Ca Ca Sb Ca Ca O Sb Ca Ca Sb Ca Ca O Sb Ca Ca Sb Ca Ca O Sb Ca Ca Sb Ca Ca O Sb Ca Ca Sb Ca Ca O Sb Ca Ca Sb Ca Ca O Sb Ca Ca Sb Ca Ca O Sb Ca Ca Sb Ca Ca O Sb Ca Hf Mo Mo Hf Mo Mo Hf Mo Mo Hf Mo Mo Hf Mo Mo Hf Mo Mo Hf Mo Mo Hf Mo Mo Hf Mo Mo Hf Mo Mo Hf Mo Mo Hf Mo Mo Hf Mo Mo Hf Mo Mo Hf Mo Mo Hf Mo Mo Hf Mo Mo Hf Mo Mo Hf Mo Mo Hf Mo Mo Hf Mo Mo Hf Mo Mo Hf Mo Mo Hf Mo Mo Hf Mo Mo Hf Mo Mo Hf Mo Mo Hf Mo Mo", "substrate_atoms": 105, "positions_from_the_learned_potential_A": [[-4.68, 4.68, 7.35], [-2.34, 7.02, 7.59], [-2.34, 9.35, 9.88], [0.0, 7.02, 9.88], [-0.0, 9.36, 9.82], [-2.34, 7.02, 12.15], [-0.0, 9.36, 12.57], [-2.34, 7.02, 15.32], [-0.0, 9.36, 15.75], [-0.0, 7.02, 18.01], [-2.34, 9.36, 18.01], [-2.34, 7.02, 18.01], [-0.0, 9.36, 20.27], [-2.34, 7.02, 20.7], [-4.68, 4.68, 23.45], [-2.34, 7.02, 23.87], [-2.33, 4.69, 26.13], [-4.68, 7.03, 26.07], [-4.72, 4.69, 26.18], [-2.12, 6.96, 28.37], [0.16, 9.28, 28.38], [-4.68, 9.36, 7.35], [-2.34, 11.7, 7.59], [-7.02, 4.68, 9.88], [0.0, 11.7, 9.88], [-4.68, 4.68, 9.82], [-2.34, 11.7, 12.15], [-4.68, 4.68, 12.57], [-2.34, 11.7, 15.32], [-4.68, 4.68, 15.75], [-0.0, 11.7, 18.01], [-7.02, 4.68, 18.01], [-2.34, 11.7, 18.01], [-4.68, 4.68, 20.27], [-2.34, 11.7, 20.7], [-4.68, 9.36, 23.45], [-2.34, 11.7, 23.87], [-2.37, 9.34, 26.09], [-4.64, 11.63, 26.22], [-4.66, 9.33, 25.9], [-2.38, 11.58, 28.71], [-4.87, 4.65, 28.68], [-4.68, 14.04, 7.35], [-7.02, 7.02, 7.59], [-7.02, 9.35, 9.88], [-4.68, 7.02, 9.88], [-4.68, 9.36, 9.82], [-7.02, 7.02, 12.15], [-4.68, 9.36, 12.57], [-7.02, 7.02, 15.32], [-4.68, 9.36, 15.75], [-4.68, 7.02, 18.01], [2.34, 4.68, 18.01], [-7.02, 7.02, 18.01], [-4.68, 9.36, 20.27], [-7.02, 7.02, 20.7], [-9.36, 4.68, 23.45], [-7.02, 7.02, 23.87], [-7.06, 4.69, 26.11], [-0.01, 2.42, 26.05], [-0.02, 0.02, 26.17], [-7.05, 7.01, 28.32], [-4.29, 8.86, 29.37], [0.0, 4.68, 7.35], [2.34, 7.02, 7.59], [2.34, 9.35, 9.88], [-4.68, 11.7, 9.88], [-4.68, 14.04, 9.82], [2.34, 7.02, 12.15], [4.68, 9.36, 12.57], [2.34, 7.02, 15.32], [4.68, 9.36, 15.75], [-4.68, 11.7, 18.01], [2.34, 9.36, 18.01], [2.34, 7.02, 18.01], [4.68, 9.36, 20.27], [2.34, 7.02, 20.7], [0.0, 4.68, 23.45], [2.34, 7.02, 23.87], [-6.97, 9.37, 26.15], [0.04, 6.96, 26.01], [0.02, 4.69, 25.95], [2.41, 7.05, 28.42], [-0.26, 0.23, 28.56], [0.0, 9.36, 7.35], [-2.34, 2.34, 7.59], [-2.34, 4.68, 9.88], [0.0, 2.34, 9.88], [-0.0, 4.68, 9.82], [-2.34, 2.34, 12.15], [-0.0, 4.68, 12.57], [-2.34, 2.34, 15.32], [-0.0, 4.68, 15.75], [-0.0, 2.34, 18.01], [-2.34, 4.68, 18.01], [-2.34, 2.34, 18.01], [-0.0, 4.68, 20.27], [-2.34, 2.34, 20.7], [0.0, 9.36, 23.45], [-2.34, 2.34, 23.87], [2.36, 9.36, 25.98], [-4.72, 2.36, 26.08], [0.0, 9.35, 26.06], [-2.45, 2.43, 28.33], [0.14, 4.79, 29.0], [-6.39, 9.34, 43.05], [-4.65, 6.96, 42.29], [-3.44, 9.38, 42.29], [-7.55, 7.0, 41.32], [-5.21, 8.75, 40.38], [-2.87, 7.58, 40.38], [-5.21, 5.83, 39.46], [-5.8, 10.51, 38.49], [-6.97, 8.16, 38.49], [-4.04, 8.17, 37.55], [-4.04, 5.24, 36.59], [-6.38, 6.41, 36.59], [-6.38, 9.35, 35.64], [-4.61, 6.97, 34.69], [-3.48, 9.33, 34.69], [-7.53, 6.98, 33.77], [-5.21, 8.74, 32.79], [-2.87, 7.59, 32.76], [-5.16, 5.79, 31.95], [-6.03, 10.7, 30.94], [-6.98, 8.06, 30.97], [-8.73, 4.66, 43.05], [-2.31, 11.64, 42.29], [-5.78, 4.7, 42.29], [-5.21, 11.68, 41.32], [-7.55, 4.07, 40.38], [-5.21, 2.9, 40.38], [-2.87, 10.51, 39.46], [-8.14, 5.83, 38.49], [-4.63, 12.84, 38.49], [-6.38, 3.49, 37.55], [-1.7, 9.92, 36.59], [-4.04, 11.09, 36.59], [-8.73, 4.65, 35.63], [-2.31, 11.68, 34.69], [-5.79, 4.63, 34.67], [-5.24, 11.7, 33.72], [-7.56, 4.06, 32.77], [-5.21, 2.86, 32.76], [-2.92, 10.49, 31.94], [-7.89, 5.93, 30.96], [-4.45, 12.5, 30.88], [-1.71, 7.0, 43.05], [0.03, 4.62, 42.29], [1.24, 7.04, 42.29], [-2.87, 4.66, 41.32], [-0.53, 6.41, 40.38], [1.81, 5.24, 40.38], [-0.53, 3.49, 39.46], [-1.12, 8.17, 38.49], [-2.29, 5.82, 38.49], [0.64, 5.83, 37.55], [0.64, 2.9, 36.59], [-1.7, 4.07, 36.59], [-1.69, 7.0, 35.62], [0.07, 4.67, 34.67], [1.22, 7.03, 34.65], [-2.84, 4.64, 33.75], [-0.53, 6.42, 32.73], [1.79, 5.28, 32.77], [-0.46, 3.44, 31.96], [-1.19, 8.26, 30.96], [-2.42, 5.72, 30.92], [-4.05, 2.32, 43.05], [2.37, 9.3, 42.29], [-1.1, 2.36, 42.29], [-0.53, 9.34, 41.32], [-2.87, 1.73, 40.38], [-0.53, 0.56, 40.38], [1.81, 8.17, 39.46], [-3.46, 3.49, 38.49], [0.05, 10.5, 38.49], [-1.7, 1.15, 37.55], [2.98, 7.58, 36.59], [0.64, 8.75, 36.59], [-4.04, 2.31, 35.64], [2.39, 9.34, 34.64], [-1.09, 2.31, 34.71], [-0.54, 9.35, 33.72], [-2.85, 1.72, 32.76], [-0.53, 0.54, 32.71], [1.76, 8.27, 31.74], [-3.1, 3.46, 30.93], [-0.28, 10.57, 30.9]], "relaxed_positions_A": [[-4.68, 4.68, 7.35], [-2.34, 7.02, 7.59], [-2.34, 9.35, 9.88], [0.0, 7.02, 9.88], [-0.0, 9.36, 9.82], [-2.34, 7.02, 12.15], [0.0, 9.36, 12.57], [-2.34, 7.02, 15.32], [0.0, 9.36, 15.75], [0.0, 7.02, 18.01], [-2.34, 9.36, 18.01], [-2.34, 7.02, 18.01], [0.0, 9.36, 20.27], [-2.34, 7.02, 20.7], [-4.68, 4.68, 23.45], [-2.34, 7.02, 23.87], [-2.34, 4.68, 26.13], [-4.69, 7.03, 26.08], [-4.73, 4.7, 26.09], [-2.12, 6.92, 28.39], [0.17, 9.22, 28.39], [-4.68, 9.36, 7.35], [-2.34, 11.7, 7.59], [-7.02, 4.68, 9.88], [0.0, 11.7, 9.88], [-4.68, 4.68, 9.82], [-2.34, 11.7, 12.15], [-4.68, 4.68, 12.57], [-2.34, 11.7, 15.32], [-4.68, 4.68, 15.75], [0.0, 11.7, 18.01], [-7.02, 4.68, 18.01], [-2.34, 11.7, 18.01], [-4.68, 4.68, 20.27], [-2.34, 11.7, 20.7], [-4.68, 9.36, 23.45], [-2.34, 11.7, 23.87], [-2.38, 9.33, 26.11], [-4.63, 11.65, 26.26], [-4.67, 9.35, 25.84], [-2.37, 11.54, 28.76], [-4.91, 4.66, 28.81], [-4.68, 14.04, 7.35], [-7.02, 7.02, 7.59], [-7.02, 9.35, 9.88], [-4.68, 7.02, 9.88], [-4.68, 9.36, 9.82], [-7.02, 7.02, 12.15], [-4.68, 9.36, 12.57], [-7.02, 7.02, 15.32], [-4.68, 9.36, 15.75], [-4.68, 7.02, 18.01], [2.34, 4.68, 18.01], [-7.02, 7.02, 18.01], [-4.68, 9.36, 20.27], [-7.02, 7.02, 20.7], [-9.36, 4.68, 23.45], [-7.02, 7.02, 23.87], [-7.07, 4.71, 26.13], [-0.02, 2.43, 26.09], [-0.03, 0.03, 26.18], [-7.06, 7.06, 28.34], [-4.25, 8.77, 29.5], [0.0, 4.68, 7.35], [2.34, 7.02, 7.59], [2.34, 9.35, 9.88], [-4.68, 11.7, 9.88], [-4.68, 14.04, 9.82], [2.34, 7.02, 12.15], [4.68, 9.36, 12.57], [2.34, 7.02, 15.32], [4.68, 9.36, 15.75], [-4.68, 11.7, 18.01], [2.34, 9.36, 18.01], [2.34, 7.02, 18.01], [4.68, 9.36, 20.27], [2.34, 7.02, 20.7], [0.0, 4.68, 23.45], [2.34, 7.02, 23.87], [-6.98, 9.37, 26.12], [0.03, 6.94, 26.0], [0.01, 4.68, 25.81], [2.45, 7.05, 28.43], [-0.39, 0.32, 28.74], [0.0, 9.36, 7.35], [-2.34, 2.34, 7.59], [-2.34, 4.68, 9.88], [0.0, 2.34, 9.88], [-0.0, 4.68, 9.82], [-2.34, 2.34, 12.15], [0.0, 4.68, 12.57], [-2.34, 2.34, 15.32], [0.0, 4.68, 15.75], [0.0, 2.34, 18.01], [-2.34, 4.68, 18.01], [-2.34, 2.34, 18.01], [0.0, 4.68, 20.27], [-2.34, 2.34, 20.7], [0.0, 9.36, 23.45], [-2.34, 2.34, 23.87], [2.36, 9.36, 26.0], [-4.74, 2.37, 26.09], [-0.01, 9.34, 26.05], [-2.55, 2.43, 28.35], [0.28, 5.01, 29.31], [-6.31, 9.31, 43.13], [-4.57, 6.93, 42.37], [-3.36, 9.35, 42.38], [-7.48, 6.97, 41.4], [-5.14, 8.72, 40.46], [-2.79, 7.55, 40.46], [-5.14, 5.8, 39.54], [-5.72, 10.48, 38.57], [-6.89, 8.13, 38.57], [-3.97, 8.14, 37.63], [-3.97, 5.21, 36.67], [-6.31, 6.38, 36.67], [-6.31, 9.31, 35.7], [-4.54, 6.96, 34.77], [-3.4, 9.31, 34.76], [-7.46, 6.96, 33.85], [-5.14, 8.73, 32.81], [-2.82, 7.56, 32.79], [-5.09, 5.77, 32.02], [-5.94, 10.76, 30.99], [-6.95, 7.97, 31.03], [-8.65, 4.63, 43.13], [-2.23, 11.61, 42.37], [-5.7, 4.67, 42.38], [-5.14, 11.65, 41.4], [-7.48, 4.04, 40.46], [-5.13, 2.87, 40.46], [-2.8, 10.48, 39.54], [-8.06, 5.8, 38.57], [-4.55, 12.81, 38.57], [-6.3, 3.46, 37.63], [-1.63, 9.89, 36.67], [-3.97, 11.06, 36.67], [-8.65, 4.62, 35.7], [-2.21, 11.64, 34.76], [-5.71, 4.59, 34.75], [-5.17, 11.67, 33.81], [-7.47, 4.03, 32.82], [-5.11, 2.84, 32.8], [-2.85, 10.47, 32.0], [-7.77, 5.87, 30.99], [-4.29, 12.52, 30.97], [-1.63, 6.97, 43.13], [0.1, 4.59, 42.37], [1.32, 7.01, 42.38], [-2.8, 4.63, 41.4], [-0.46, 6.38, 40.46], [1.89, 5.21, 40.46], [-0.46, 3.46, 39.54], [-1.04, 8.14, 38.57], [-2.21, 5.79, 38.57], [0.71, 5.8, 37.63], [0.71, 2.87, 36.67], [-1.63, 4.04, 36.67], [-1.62, 6.97, 35.7], [0.14, 4.65, 34.74], [1.28, 6.98, 34.73], [-2.77, 4.6, 33.83], [-0.46, 6.38, 32.74], [1.88, 5.25, 32.77], [-0.41, 3.38, 32.02], [-1.12, 8.29, 31.0], [-2.37, 5.68, 30.98], [-3.97, 2.29, 43.13], [2.44, 9.27, 42.37], [-1.02, 2.33, 42.38], [-0.46, 9.31, 41.4], [-2.8, 1.7, 40.46], [-0.45, 0.53, 40.46], [1.88, 8.14, 39.54], [-3.38, 3.46, 38.57], [0.13, 10.47, 38.57], [-1.63, 1.12, 37.63], [3.05, 7.55, 36.67], [0.71, 8.72, 36.67], [-3.96, 2.28, 35.7], [2.46, 9.3, 34.72], [-1.02, 2.27, 34.77], [-0.47, 9.32, 33.79], [-2.76, 1.67, 32.8], [-0.45, 0.51, 32.74], [1.84, 8.22, 31.8], [-3.04, 3.44, 30.97], [-0.19, 10.5, 30.92]], "largest_force_eV_per_A": 0.053}, "notes_on_the_results": {"warnings": ["The crystals have begun to react or mix, and the values include that. These atoms have lost at least half of their shortest bonds to their own crystal, and are bonded to the other: 2 Ca of Ca₄Sb₂O (from O to Mo)."]}, "run_times": ["structure search with the learned potential PET-MAD and D3 (189 atoms): 371 s on 16 vCPUs (AMD EPYC).", "r²SCAN+rVV10 potentials and edges of a bulk crystal in our DFT code (7 atoms): 9 s on 16 vCPUs (AMD EPYC).", "HSE06 band edges of a bulk crystal in our DFT code (7 atoms): 9 s on 16 vCPUs (AMD EPYC).", "r²SCAN+rVV10 relaxation of a slab in our DFT code, 7 runs (84 to 189 atoms): 36 to 3,065 s each on 16 vCPUs (AMD EPYC, Intel Xeon).", "r²SCAN+rVV10 single point of a slab in our DFT code, 3 runs (189 atoms): 512 to 1,033 s each on 60 vCPUs (Intel Xeon).", "r²SCAN+rVV10 single point of a slab in our DFT code, 4 runs (84 to 105 atoms): 111 to 282 s each on 16 vCPUs (AMD EPYC, Intel Xeon)."]}